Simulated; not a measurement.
{"reaction": "TiCl4 + H → TiCl3 + HCl", "what": "Abstraction in the gas: H takes Cl from Ti.", "about": "One reaction of two uncharged molecules in the gas. The first is a precursor for atomic layer or chemical vapour deposition, a fragment of one or the product of its earlier exchanges, and the other a co-reactant, etchant, by-product or radical that it may meet. Such reactions run where doses overlap, and are only analogues of those on a surface. The reaction was listed by rule, so the same pair may react faster in another way, and its molecules may never have been made. Each is taken as a monomer, though some, such as BH3 and many of Al's, dimerise. Formulas show which atoms are joined, and no multiple bonds.", "method": {"program": "PySCF 2.15.1, in Gaussian basis sets with density fitting. Elements beyond Kr have scalar-relativistic core potentials, and lighter ones no relativity.", "search": "The learned potential OrbMol-v2 searched each molecule's shapes, conformers and spins. It sought the path from random guesses with the bonds half made, and by drawing the free molecules together, and followed each saddle down on both sides. Isomers of one complex are taken to interconvert freely.", "structures": "The lowest few forms of each molecule and the lowest path's saddles were relaxed in ωB97X-D3(BJ), in def2-TZVP with def2-SVP on C and H. So were that path's intermediates, and the reactants' complex and the deepest one where the potential binds them by over 34 kJ/mol, in one whole spin. That functional also gave the harmonic vibrations (by finite differences), the dipoles, the Mayer bond orders and the Hirshfeld charges, whose free atoms are spherical, spin-restricted Hartree–Fock ones.", "energies": "Single points on those structures in def2-TZVPD, with no counterpoise correction. ωB97M-V is the main method, and each molecule has the spin that is lowest in it. Open shells are unrestricted, and so is a singlet saddle, pair's complex or molecule with a partly filled d shell, where ωB97X-D3(BJ) finds that lower. Those states were tested for stability only in that functional, from which the others start. The d⁰ molecules of Cr, Ru and Os were tested too, unless a doubt says otherwise, but are taken as open shells only where all four functionals prefer that by 8 kJ/mol or more, since exact exchange favours it. Other singlet molecules are restricted and untested. r²SCAN has no exact exchange, and usually puts barriers too low. Spin–orbit coupling is left out, but for the levels of free O, OH and halogen atoms, which are from separate first-order PBE0 runs in our DFT code.", "CCSD(T)": "On restricted Hartree–Fock orbitals with a frozen core, in def2-TZVPP, plus MP2's change on going to def2-QZVPP. It isn't extrapolated to a complete basis. Transition metals' outer s and p shells, and the d shells of Ga to Br and In to I, are correlated in these valence bases with no counterpoise correction, which overbinds their saddles and complexes (by up to 26 kJ/mol, or 39%, in a few tests in MP2).", "thermal_terms": "Ideal gases at 1 bar, of rigid rotors with unscaled harmonic vibrations, each in one conformer. The entropy of modes under about 100 cm⁻¹ is damped by Grimme's formula. All the methods share these terms.", "rates": "Transition-state theory from the free reactants over each saddle, with Eckart's tunnelling. That is in series with their meeting, as hard spheres 5 Å across, and with the products' parting, by detailed balance with such a meeting (or for a single product, with its falling apart at kT/h). They're forward rates, in the limit of high pressure, with any complex in a steady state. An error of 10 kJ/mol changes one eightfold at 300 °C. The shared entropies' error can be tenfold too, and isn't in the spread."}, "known_errors": ["Against measurements on small molecules, ωB97M-V missed three of our five marks. Its reaction enthalpies are off by 7 kJ/mol on average (8%) in 27 cases with no transition metal, which passed, and by 20 (24%) in 14 with one, which missed. Its 16 rates of abstraction are off threefold on average, which passed. Its 12 other rates are off twentyfold, and their changes between like cases by 106%, which missed. The worst are its only two of transition metals: Ti(NMe2)4 with NH3 is ten million times too slow, for no known reason, and Fe(CO)4 with H2, which changes spin, 20,000 times too fast. Its 20 activation energies are off by 7 kJ/mol (42%), which missed. In that order CCSD(T), which lacks that Ti case, is off by 6%, 16%, elevenfold, eightfold and 21%. Four more cases have no calculated rate. Nearly all the rates are of silanes and germanes, and none is of Mo, W, Ru, Rh or Ir, nor of an exchange between centres, a silylation, an addition to an oxo or a transfer of O.", "In 47 random cases with a rate, most of them small, a separate search from other random starts gave one over ten times higher in 1 (2%), by 300,000 times, and over ten times lower in 2.", "DFT refines only the potential's lowest saddle for a stage, unless that fails. "], "molecules": {"TiCl4": {"spin": "singlet", "reacting_bonds": ["Ti–Cl 2.16 Å, order 1.20"], "dipole_D": 0.0, "symmetry_number": 12}, "H": {"spin": "doublet", "dipole_D": 0.0, "symmetry_number": 1}, "TiCl3": {"spin": "doublet", "dipole_D": 0.0, "symmetry_number": 6}, "HCl": {"spin": "singlet", "reacting_bonds": ["H–Cl 1.28 Å, order 0.99"], "dipole_D": 1.26, "symmetry_number": 1}}, "reaction_enthalpy_at_298_K_kJ_mol": {"ωB97M-V": -85.4, "PW6B95-D3(BJ)": -67.7, "PBE0-D3(BJ)": -58.0, "r²SCAN-D4": -26.3, "CCSD(T)": -59.4, "range": "59.1 kJ/mol, 100% of their mean size", "signs": "agree"}, "of_which_zero_point_kJ_mol": 12.3, "reaction_entropy_at_298_K_J_mol_K": 55.4, "ωB97M-V_reaction_free_energy_at_1_bar_kJ_mol": {"100 °C": -105.9, "200 °C": -110.8, "300 °C": -115.4, "400 °C": -119.7}, "paths": [{"whole_spin": "doublet", "tries": 264, "path": "The lowest found. A lower one may exist.", "stages": [{"saddle_between": "the reactants' complex and the products' complex, by descents in DFT", "imaginary_mode_cm-1": "1604i", "enthalpy_over_the_free_reactants_at_298_K_kJ_mol": {"ωB97M-V": 33.6, "PW6B95-D3(BJ)": 22.3, "PBE0-D3(BJ)": 18.5, "r²SCAN-D4": 5.3, "CCSD(T)": 34.3, "range": "29.0 kJ/mol, 127% of their mean size", "signs": "agree"}, "of_which_zero_point_kJ_mol": 2.2, "entropy_at_298_K_J_mol_K": -68.7, "parting": ["Ti–Cl 2.18 Å, order 1.06"], "forming": ["H–Cl 1.83 Å, order 0.24"], "other_bonds_between_the_two": ["Ti–H 3.32 Å, order 0.14"], "charge_on_the_first_reactants_atoms_e": -0.03, "spin_on_them": 0.39, "structure_Å": "Ti 0.00 0.00 0.00; Cl -0.86 -0.20 1.98; Cl 1.94 0.97 0.08; Cl -1.16 1.42 -1.18; Cl 0.12 -1.90 -1.03; H -0.14 2.87 -1.66"}], "lowest_complexes_found": [{"what": "the products' complex", "enthalpy_over_the_free_reactants_at_298_K_kJ_mol": {"ωB97M-V": -120.2, "PW6B95-D3(BJ)": -100.2, "PBE0-D3(BJ)": -92.8, "r²SCAN-D4": -56.1, "range": "64.1 kJ/mol, 69% of their mean size", "signs": "agree"}, "entropy_at_298_K_J_mol_K": -63.7, "parting": ["Ti–Cl 2.52 Å, order 0.43"], "forming": ["H–Cl 1.30 Å, order 0.90"], "charge_on_the_first_reactants_atoms_e": -0.16, "spin_on_them": 0.99}, {"what": "the reactants' complex", "enthalpy_over_the_free_reactants_at_298_K_kJ_mol": {"ωB97M-V": 1.4, "PW6B95-D3(BJ)": -1.2, "PBE0-D3(BJ)": -1.4, "r²SCAN-D4": -1.9, "range": "3.3 kJ/mol, of values near zero", "signs": "too near zero to tell"}, "entropy_at_298_K_J_mol_K": -55.3, "parting": ["Ti–Cl 2.16 Å, order 1.19"], "forming": ["H–Cl 3.71 Å, order 0.00"], "charge_on_the_first_reactants_atoms_e": -0.02, "spin_on_them": 0.04}]}], "rates": {"°C": [100, 200, 300, 400], "log10_rate_constant_cm3_per_molecule_and_s": {"ωB97M-V": [-13.9, -13.1, -12.5, -12.0], "PW6B95-D3(BJ)": [-12.4, -11.9, -11.5, -11.1], "PBE0-D3(BJ)": [-11.9, -11.5, -11.1, -10.9], "r²SCAN-D4": [-10.3, -10.1, -10.0, -9.9], "CCSD(T)": [-14.0, -13.2, -12.5, -12.1], "range": [3.7, 3.1, 2.5, 2.2]}, "ωB97M-V_log10_chance_per_collision": [-5.3, -4.5, -3.9, -3.5], "ωB97M-V_limited_at_300_°C_by": "a saddle", "ωB97M-V_tunnelling_factor_at_the_highest_saddle": [6.1, 2.9, 2.0, 1.7]}, "run_times": ["search over shapes, conformers and spins, with the learned potential OrbMol-v2, 3 runs (2 to 5 atoms): 10 to 18 s each on 4 vCPUs (AMD EPYC, Intel Xeon).", "ωB97X-D3(BJ) relaxations and vibrations, and single points in four functionals, in PySCF (5 atoms): 186 s on 8 vCPUs (AMD EPYC).", "ωB97X-D3(BJ) relaxations and vibrations, and single points in four functionals, in PySCF, 2 runs (1 to 2 atoms): 3 to 8 s each on 4 vCPUs (AMD EPYC).", "ωB97X-D3(BJ) relaxations and vibrations, and single points in four functionals, in PySCF (4 atoms): 336 s on 16 vCPUs (AMD EPYC).", "search for a reaction's path, with the learned potential OrbMol-v2, 2 runs (6 atoms): 92 to 228 s each on 16 vCPUs (AMD EPYC, Intel Xeon).", "ωB97X-D3(BJ) saddle search and vibrations, and single points in four functionals, in PySCF (6 atoms): 1,622 s on 8 vCPUs (AMD EPYC).", "ωB97X-D3(BJ) relaxation of a complex, its vibrations, and single points in four functionals, in PySCF, 2 runs (6 atoms): 586 to 620 s each on 8 vCPUs (AMD EPYC).", "CCSD(T) in a triple-zeta basis, and MP2 in that and a quadruple-zeta one, in PySCF (6 atoms): 2,794 s on 16 vCPUs (Intel Xeon).", "CCSD(T) in a triple-zeta basis, and MP2 in that and a quadruple-zeta one, in PySCF, 2 runs (4 to 5 atoms): 423 to 815 s each on 8 vCPUs (AMD EPYC).", "CCSD(T) in a triple-zeta basis, and MP2 in that and a quadruple-zeta one, in PySCF, 2 runs (1 to 2 atoms): 2 to 4 s each on 4 vCPUs (AMD EPYC)."]}